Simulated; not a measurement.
{"formula": "La3AlTiSe7", "space_group": "P6_3", "property": "Bader charges", "method": {"name": "r²SCAN+rVV10, with Bader's analysis of the density", "program": "our DFT code", "known_error": "In our tests on over 100 crystals, our DFT code's and VASP's mean charges of an element differed by 0.01 e in the median, and by about 0.3 e at most, in perchlorates, where our DFT code's match a calculation with all the electrons."}, "notes": ["Sites are numbered by element in the order of the structure's list, and are given only where an element's atoms differ by 0.05 e or more.", "A Bader charge is not an oxidation state: in a salt it's usually smaller, and in an alloy it also counts how the atoms share the space.", "Our own script averages the atoms' charges, and gives any maximum of the density on a bond between two like atoms of a non-metal or metalloid to those atoms.", "The remaining notes are on the crystal's structure and ground state.", "r²SCAN+rVV10 can choose the wrong magnetic order, or give one to a crystal that really has none."], "caution": "The crystal's structure or ground state is in some doubt; see the notes after the results.", "structure": {"cell": {"a": 10.405, "c": 6.571}, "sites": [["La", "6c", 0.1603, 0.3776, 0], ["Al", "2b", "1/3", "2/3", 0.419], ["Ti", "2a", 0, 0, 0.3238], ["Se", "2b", "1/3", "2/3", 0.7788], ["Se", "6c", 0.0897, 0.5639, 0.2805], ["Se", "6c", 0.1016, 0.2351, 0.5757]], "relaxed_in": "r²SCAN+rVV10", "starting_structure": "a guess, made by putting other elements into another crystal's structure, and relaxing or resizing it with learned potentials"}, "values": {"mean_charges_e": {"La": 1.84, "Al": 2.24, "Ti": 1.36, "Se": -1.3}, "charges_of_unlike_sites_e": {"Se1": -1.34, "Se2": -1.33, "Se3": -1.26}, "mean_basin_volumes_Å3": {"La": 21.7, "Al": 5.9, "Ti": 11.6, "Se": 32.2}}, "ground_state": {"method": "r²SCAN+rVV10", "program": "our DFT code", "energy_above_hull_meV_per_atom": 0, "magnetic_order": "ferromagnetic", "kind_of_order_is_decided_in_this_method": false}, "notes_on_the_results": {"notes": ["The remaining notes are on the crystal's structure and ground state.", "The crystal's relaxation began in space group P3 with 24 atoms in the primitive cell, and ended within 0.03 Å of the higher symmetry of space group P6_3.", "The magnetic order is undecided, since the lowest states are too close to rank with confidence.", "A distortion to a lower symmetry strains the crystal by up to 0.5% and shifts atoms by up to 0.05 Å, which is averaged out in the structure that is given.", "Calculated moments can open a gap as narrow as this crystal's in one that is really a metal, as r²SCAN's do in TaSe₂, though a real gap may also be wider."]}, "run_times": {"this_property": ["Our DFT code, r²SCAN+rVV10 single point with Bader charges (24 atoms, 72 k-points, spin-polarised): 2.9 min on 16 vCPUs (AMD EPYC)."]}}